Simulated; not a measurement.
{"material": "F-43m ZnS(110) on P2₁2₁2₁ BaSiO₃(001)", "family": "junctions of semiconductors and insulators", "design": {"substrate": "BaSiO3", "film": "ZnS", "fit": 1}, "method": "One abrupt interface between two stoichiometric slabs in vacuum, at 0 K, with the film strained to the substrate. Indices are on the axes of each space group's standard setting. Each crystal was relaxed beforehand in r²SCAN+rVV10 in VASP. The learned potential PET-MAD ranked its faces and endings, and with D3 chose the arrangement, and but for magnetic metals and some other magnets set the film's thinning and inner displacements and each slab's far face, which DFT holds as they are. r²SCAN+rVV10 in our DFT code (PAW, 480 eV, dipole correction) relaxed up to 6 Å on each side of the interface, and the same atoms of each slab alone, for up to three pairs of endings. The values are those of the pair with the highest work of separation less the cost of its two cuts, which is the potential's less what the bare slabs gain in DFT. Band edges are those of the unstrained bulk crystals in HSE06, plus any spin–orbit shift from r²SCAN in VASP, lined up by the atoms' potentials in each slab's middle, and followed to the interface along any field there.", "check_against_measurements": {"summary": "The valence offsets were compared with published measurements on 103 pairs, whatever face was measured, and the conduction offsets on 40, many of them derived from measured gaps. They were 0.91 and 0.93 eV off (root mean square). Half of the valence offsets were within 0.38 eV, but 19 missed by over 1 eV, and the worst by 3.9 eV. Sorted afterwards, those with a face that is said to be made neutral by a partly filled plane, or with a warning of a field, did no better than predicting no change, and those with a gap of over 6 eV were about 1.2 eV off. The work and the dipole are unchecked. About a fifth of the library was added after this comparison: most of its magnets, ordered alloys and semimetals, every crystal of over 24 atoms, and those with Pr, Nd or a noble gas.", "properties": {"valence offset": {"bar": "missed, with a mean error in a change of 0.92 eV, against a bar of 0.35 and 1.76 for predicting no change", "least_change_taken_as_resolved": "0.95 eV"}, "conduction offset": {"bar": "missed, with a mean error in a change of 0.70 eV, against a bar of 0.35 and 1.42 for predicting no change", "least_change_taken_as_resolved": "0.95 eV"}}}, "known_limit": "Our DFT code often warns that a k-mesh, which is shifted off Γ, lacks the crystal's symmetry. For 107 bulk crystals with that warning, the HSE06 gaps were within 0.1 eV of VASP's. Its effect on the slabs is untested.", "warnings": ["Nothing tests how far the two crystals would react in time, or whether this interface could be grown. Other faces, endings or oxygen contents can give very different values."], "substrate": {"formula": "BaSiO3", "space_group": "P2_12_12_1", "lattice_lengths_A": [4.569, 5.577, 12.419], "face": "(001)", "cells_in_the_ending": 1, "outer_planes_before_relaxing": "O, Ba at 0.3 Å, SiO at 1.0 Å, O at 1.5 Å", "on_the_relaxed_bare_face": "each element's outermost atom lies at a depth of 0.0 Å for O, 0.3 Å for Ba and 1.1 Å for Si", "hse06_gap_eV": 6.46, "r2scan_rvv10_gap_without_spin_orbit_coupling_eV": 5.34, "spin_orbit_coupling_included": true, "bare_ionisation_energy_eV": 6.37, "bare_electron_affinity_eV": -0.09}, "film": {"formula": "ZnS", "space_group": "F-43m", "lattice_lengths_A": [5.37, 5.37, 5.37], "face": "(110)", "cells_in_the_ending": 1, "outer_planes_before_relaxing": "ZnS, ZnS at 1.9 Å", "on_the_relaxed_bare_face": "each element's outermost atom lies at a depth of 0.0 Å for S and 0.6 Å for Zn", "note": "The lattice lengths are the unstrained crystal's, and the bare levels the strained film's.", "hse06_gap_eV": 3.4, "r2scan_rvv10_gap_without_spin_orbit_coupling_eV": 2.7, "spin_orbit_coupling_included": true, "bare_ionisation_energy_eV": 6.8, "bare_electron_affinity_eV": 3.4}, "fit": "5 cells of ZnS(110) on 4 of BaSiO₃(001), with [001] along [010], in 101.9 Å² and 220 atoms; the film is strained by +3.8% and −3.7% in the plane and −0.6% along its normal", "values": {"valence_offset_eV": 1.93, "conduction_offset_eV": -1.12, "work_of_separation_J_per_m2": 0.87, "shortest_distance_across_A": 2.01, "interface_dipole_eV": 2.37, "alignment": "straddling (type I), with the lower conduction edge in ZnS and the higher valence edge in ZnS"}, "standard_errors": {}, "definitions": {"valence_offset_eV": "The film's valence edge less the substrate's.", "conduction_offset_eV": "The film's conduction edge less the substrate's.", "work_of_separation_J_per_m2": "The energy to part the interface into two relaxed slabs, with the film still strained.", "shortest_distance_across_A": "The shortest distance between an atom of the substrate and one of the film.", "interface_dipole_eV": "How far joining raises the film's levels against the substrate's, from where a common vacuum level puts them."}, "search": ["the learned potential PET-MAD, with D3's dispersion, relaxed 32 placings, and has a work of separation of 0.90 J/m² for this one", "BaSiO₃ ends, before relaxing and in one cell of its face, in O, Ba at 0.3 Å, SiO at 1.0 Å, O at 1.5 Å", "ZnS ends, before relaxing and in one cell of its face, in ZnS, ZnS at 1.9 Å"], "other_endings": [], "bonding": "shortest distance across 2.01 Å (Zn–O, the film's atom first); contacts within 1.17 times their covalent radii and 0.7 Å of both atoms' shortest: Zn–O 3.9 per nm² at 2.01–2.03 Å, S–Ba 4.9 per nm² at 3.04–3.19 Å, Zn–Ba 1.0 per nm² at 3.82 Å", "structure": {"cell_A": [[0.0, 5.577, 0.0], [-18.278, 0.0, 0.0], [0.0, 0.0, 50.4]], "symbols": "O Ba O Si O O Si O Ba O O Ba O Si O O Si O Ba O O Ba O Si O O Si O Ba O O Ba O Si O O Si O Ba O O Ba O Si O O Si O Ba O O Ba O Si O O Si O Ba O O Ba O Si O O Si O Ba O O Ba O Si O O Si O Ba O O Ba O Si O O Si O Ba O O Ba O Si O O Si O Ba O O Ba O Si O O Si O Ba O O Ba O Si O O Si O Ba O Zn S Zn S Zn S Zn S Zn S Zn S Zn S Zn S Zn S Zn S Zn S Zn S Zn S Zn S Zn S Zn S Zn S Zn S Zn S Zn S Zn S Zn S Zn S Zn S Zn S Zn S Zn S Zn S Zn S Zn S Zn S Zn S Zn S Zn S Zn S Zn S Zn S Zn S Zn S Zn S Zn S Zn S Zn S Zn S Zn S Zn S Zn S Zn S Zn S Zn S", "substrate_atoms": 120, "positions_from_the_learned_potential_A": [[-10.24, 2.27, 7.43], [-12.45, 3.79, 7.72], [-10.24, 5.15, 8.22], [-9.94, 1.13, 8.49], [-12.87, 1.17, 8.87], [-10.58, 1.52, 10.0], [-12.21, 1.66, 10.31], [-12.5, 3.23, 10.5], [-10.16, 4.53, 11.17], [-12.55, 0.66, 11.52], [-10.3, 3.43, 13.55], [-12.65, 1.76, 13.88], [-10.31, 0.45, 14.46], [-10.61, 4.47, 14.73], [-12.23, 4.36, 15.1], [-9.95, 4.01, 16.18], [-12.89, 3.89, 16.55], [-12.59, 2.34, 16.82], [-10.37, 1.03, 17.4], [-12.58, 4.94, 17.73], [-10.2, 2.08, 19.8], [-12.46, 3.77, 20.04], [-10.26, 5.06, 20.69], [-9.94, 1.03, 20.97], [-12.87, 1.09, 21.31], [-10.63, 1.5, 22.41], [-12.25, 1.69, 22.74], [-12.53, 3.26, 22.8], [-10.17, 4.49, 23.55], [-12.63, 0.72, 23.97], [-5.67, 2.27, 7.43], [-7.88, 3.79, 7.72], [-5.67, 5.15, 8.22], [-5.37, 1.13, 8.49], [-8.3, 1.17, 8.87], [-6.01, 1.52, 10.0], [-7.64, 1.66, 10.31], [-7.93, 3.23, 10.5], [-5.59, 4.53, 11.17], [-7.98, 0.66, 11.52], [-5.73, 3.43, 13.55], [-8.08, 1.76, 13.88], [-5.74, 0.45, 14.46], [-6.04, 4.47, 14.73], [-7.66, 4.36, 15.1], [-5.38, 4.01, 16.18], [-8.33, 3.89, 16.55], [-8.03, 2.34, 16.82], [-5.8, 1.03, 17.4], [-8.01, 4.94, 17.73], [-5.63, 2.0, 19.95], [-7.89, 3.74, 20.09], [-5.69, 4.99, 20.85], [-5.38, 0.96, 21.14], [-8.33, 1.06, 21.41], [-6.11, 1.39, 22.6], [-7.74, 1.67, 22.84], [-7.94, 3.26, 22.81], [-5.57, 4.41, 23.68], [-8.27, 0.81, 24.1], [-1.1, 2.27, 7.43], [-3.31, 3.79, 7.72], [-1.1, 5.15, 8.22], [-0.8, 1.13, 8.49], [-3.73, 1.17, 8.87], [-1.44, 1.52, 10.0], [-3.07, 1.66, 10.31], [-3.36, 3.23, 10.5], [-1.02, 4.53, 11.17], [-3.41, 0.66, 11.52], [-1.16, 3.43, 13.55], [-3.52, 1.76, 13.88], [-1.17, 0.45, 14.46], [-1.47, 4.47, 14.73], [-3.09, 4.36, 15.1], [-0.81, 4.01, 16.18], [-3.76, 3.89, 16.55], [-3.46, 2.34, 16.82], [-1.23, 1.03, 17.4], [-3.44, 4.94, 17.73], [-1.07, 2.1, 19.77], [-3.34, 3.75, 20.11], [-1.12, 5.1, 20.69], [-0.76, 1.06, 20.94], [-3.78, 0.97, 21.6], [-1.39, 1.58, 22.38], [-2.98, 1.69, 22.87], [-3.34, 3.24, 22.87], [-0.96, 4.53, 23.56], [-3.04, 0.77, 24.2], [-14.8, 2.27, 7.43], [-17.02, 3.79, 7.72], [-14.81, 5.15, 8.22], [-14.51, 1.13, 8.49], [-17.44, 1.17, 8.87], [-15.15, 1.52, 10.0], [-16.78, 1.66, 10.31], [-17.07, 3.23, 10.5], [-14.73, 4.53, 11.17], [-17.12, 0.66, 11.52], [-14.87, 3.43, 13.55], [-17.22, 1.76, 13.88], [-14.88, 0.45, 14.46], [-15.18, 4.47, 14.73], [-16.8, 4.36, 15.1], [-14.52, 4.01, 16.18], [-17.46, 3.89, 16.55], [-17.16, 2.34, 16.82], [-14.94, 1.03, 17.4], [-17.15, 4.94, 17.73], [-14.77, 2.13, 19.75], [-17.02, 3.78, 20.05], [-14.82, 5.11, 20.61], [-14.48, 1.07, 20.9], [-17.42, 1.09, 21.33], [-15.13, 1.54, 22.36], [-16.74, 1.69, 22.74], [-17.04, 3.26, 22.82], [-14.71, 4.54, 23.5], [-17.01, 0.71, 23.99], [-7.49, 4.61, 42.38], [-9.32, 0.16, 42.97], [-5.66, 1.43, 41.06], [-7.49, 2.86, 40.94], [-7.49, 4.24, 39.05], [-5.66, 0.09, 39.1], [-9.32, 1.44, 37.2], [-7.49, 2.87, 37.2], [-7.49, 4.23, 35.31], [-9.32, 0.08, 35.31], [-5.66, 1.44, 33.42], [-7.49, 2.87, 33.42], [-7.49, 4.23, 31.54], [-5.66, 0.08, 31.54], [-5.67, 1.51, 29.75], [-7.52, 2.87, 29.69], [-7.54, 4.33, 27.9], [-5.67, 0.14, 27.88], [-5.66, 1.96, 26.6], [-7.41, 3.17, 25.96], [-11.15, 4.61, 42.38], [-12.97, 0.16, 42.97], [-9.32, 1.43, 41.06], [-11.14, 2.86, 40.94], [-11.14, 4.24, 39.05], [-9.32, 0.09, 39.1], [-12.97, 1.44, 37.2], [-11.14, 2.87, 37.2], [-11.14, 4.23, 35.31], [-12.97, 0.08, 35.31], [-9.32, 1.44, 33.42], [-11.14, 2.87, 33.42], [-11.14, 4.23, 31.54], [-9.32, 0.08, 31.54], [-9.37, 1.44, 29.63], [-11.17, 2.86, 29.65], [-11.11, 4.17, 27.71], [-9.33, 0.14, 27.69], [-9.01, 1.56, 25.83], [-10.99, 2.75, 25.91], [-14.8, 4.61, 42.38], [-16.63, 0.16, 42.97], [-12.97, 1.43, 41.06], [-14.8, 2.86, 40.94], [-14.8, 4.24, 39.05], [-12.97, 0.09, 39.1], [-16.63, 1.44, 37.2], [-14.8, 2.87, 37.2], [-14.8, 4.23, 35.31], [-16.63, 0.08, 35.31], [-12.97, 1.44, 33.42], [-14.8, 2.87, 33.42], [-14.8, 4.23, 31.54], [-12.97, 0.08, 31.54], [-12.98, 1.38, 29.56], [-14.8, 2.82, 29.66], [-14.8, 4.11, 27.71], [-12.97, 5.56, 27.66], [-12.86, 1.46, 25.83], [-14.82, 2.67, 25.91], [-0.18, 4.61, 42.38], [-2.01, 0.16, 42.97], [-16.63, 1.43, 41.06], [-0.18, 2.86, 40.94], [-0.18, 4.24, 39.05], [-16.63, 0.09, 39.1], [-2.01, 1.44, 37.2], [-0.18, 2.87, 37.2], [-0.18, 4.23, 35.31], [-2.01, 0.08, 35.31], [-16.63, 1.44, 33.42], [-0.18, 2.87, 33.42], [-0.18, 4.23, 31.54], [-16.63, 0.08, 31.54], [-16.62, 1.38, 29.58], [-0.15, 2.86, 29.67], [-0.21, 4.16, 27.74], [-16.64, 5.56, 27.69], [-16.76, 1.45, 25.85], [-0.34, 2.75, 25.95], [-3.84, 4.61, 42.38], [-5.66, 0.16, 42.97], [-2.0, 1.43, 41.06], [-3.83, 2.86, 40.94], [-3.83, 4.24, 39.05], [-2.0, 0.09, 39.1], [-5.66, 1.44, 37.2], [-3.83, 2.87, 37.2], [-3.83, 4.23, 35.31], [-5.66, 0.08, 35.31], [-2.01, 1.44, 33.42], [-3.83, 2.87, 33.42], [-3.83, 4.23, 31.54], [-2.01, 0.08, 31.54], [-1.96, 1.45, 29.65], [-3.81, 2.86, 29.71], [-3.79, 4.34, 27.94], [-1.99, 0.12, 27.75], [-2.3, 1.53, 25.92], [-3.89, 3.16, 26.02]], "relaxed_positions_A": [[-10.24, 2.27, 7.43], [-12.45, 3.79, 7.72], [-10.24, 5.15, 8.22], [-9.94, 1.13, 8.49], [-12.87, 1.17, 8.87], [-10.58, 1.52, 10.0], [-12.21, 1.66, 10.31], [-12.5, 3.23, 10.5], [-10.16, 4.53, 11.17], [-12.55, 0.66, 11.52], [-10.3, 3.43, 13.55], [-12.65, 1.76, 13.88], [-10.31, 0.45, 14.46], [-10.61, 4.47, 14.73], [-12.23, 4.36, 15.1], [-9.95, 4.01, 16.18], [-12.89, 3.89, 16.55], [-12.59, 2.34, 16.82], [-10.37, 1.03, 17.4], [-12.58, 4.94, 17.73], [-10.19, 2.08, 19.79], [-12.46, 3.77, 20.05], [-10.26, 5.06, 20.67], [-9.94, 1.03, 20.96], [-12.87, 1.09, 21.3], [-10.63, 1.49, 22.41], [-12.25, 1.69, 22.74], [-12.53, 3.26, 22.79], [-10.17, 4.49, 23.54], [-12.62, 0.71, 23.97], [-5.67, 2.27, 7.43], [-7.88, 3.79, 7.72], [-5.67, 5.15, 8.22], [-5.37, 1.13, 8.49], [-8.3, 1.17, 8.87], [-6.01, 1.52, 10.0], [-7.64, 1.66, 10.31], [-7.93, 3.23, 10.5], [-5.59, 4.53, 11.17], [-7.98, 0.66, 11.52], [-5.73, 3.43, 13.55], [-8.08, 1.76, 13.88], [-5.74, 0.45, 14.46], [-6.04, 4.47, 14.73], [-7.66, 4.36, 15.1], [-5.38, 4.01, 16.18], [-8.33, 3.89, 16.55], [-8.03, 2.34, 16.82], [-5.8, 1.03, 17.4], [-8.01, 4.94, 17.73], [-5.62, 2.01, 19.94], [-7.89, 3.75, 20.1], [-5.69, 5.0, 20.82], [-5.38, 0.96, 21.13], [-8.33, 1.06, 21.4], [-6.1, 1.39, 22.59], [-7.74, 1.67, 22.83], [-7.94, 3.26, 22.8], [-5.56, 4.41, 23.67], [-8.27, 0.81, 24.09], [-1.1, 2.27, 7.43], [-3.31, 3.79, 7.72], [-1.1, 5.15, 8.22], [-0.8, 1.13, 8.49], [-3.73, 1.17, 8.87], [-1.44, 1.52, 10.0], [-3.07, 1.66, 10.31], [-3.36, 3.23, 10.5], [-1.02, 4.53, 11.17], [-3.41, 0.66, 11.52], [-1.16, 3.43, 13.55], [-3.52, 1.76, 13.88], [-1.17, 0.45, 14.46], [-1.47, 4.47, 14.73], [-3.09, 4.36, 15.1], [-0.81, 4.01, 16.18], [-3.76, 3.89, 16.55], [-3.46, 2.34, 16.82], [-1.23, 1.03, 17.4], [-3.44, 4.94, 17.73], [-1.06, 2.11, 19.76], [-3.34, 3.75, 20.12], [-1.11, 5.1, 20.67], [-0.76, 1.06, 20.93], [-3.78, 0.97, 21.59], [-1.39, 1.58, 22.37], [-2.98, 1.68, 22.86], [-3.34, 3.24, 22.86], [-0.96, 4.53, 23.55], [-3.04, 0.77, 24.19], [-14.8, 2.27, 7.43], [-17.02, 3.79, 7.72], [-14.81, 5.15, 8.22], [-14.51, 1.13, 8.49], [-17.44, 1.17, 8.87], [-15.15, 1.52, 10.0], [-16.78, 1.66, 10.31], [-17.07, 3.23, 10.5], [-14.73, 4.53, 11.17], [-17.12, 0.66, 11.52], [-14.87, 3.43, 13.55], [-17.22, 1.76, 13.88], [-14.88, 0.45, 14.46], [-15.18, 4.47, 14.73], [-16.8, 4.36, 15.1], [-14.52, 4.01, 16.18], [-17.46, 3.89, 16.55], [-17.16, 2.34, 16.82], [-14.94, 1.03, 17.4], [-17.15, 4.94, 17.73], [-14.77, 2.13, 19.74], [-17.02, 3.78, 20.05], [-14.82, 5.11, 20.59], [-14.48, 1.06, 20.9], [-17.42, 1.09, 21.33], [-15.13, 1.53, 22.35], [-16.74, 1.69, 22.73], [-17.04, 3.26, 22.81], [-14.71, 4.53, 23.5], [-17.01, 0.7, 23.98], [-7.49, 4.61, 42.39], [-9.32, 0.16, 42.98], [-5.66, 1.43, 41.06], [-7.49, 2.86, 40.95], [-7.49, 4.24, 39.06], [-5.66, 0.09, 39.11], [-9.32, 1.44, 37.21], [-7.49, 2.86, 37.21], [-7.49, 4.23, 35.32], [-9.32, 0.08, 35.32], [-5.66, 1.44, 33.43], [-7.49, 2.86, 33.43], [-7.49, 4.23, 31.55], [-5.66, 0.08, 31.55], [-5.67, 1.51, 29.77], [-7.52, 2.87, 29.69], [-7.54, 4.33, 27.91], [-5.67, 0.14, 27.89], [-5.66, 1.96, 26.6], [-7.41, 3.17, 25.95], [-11.15, 4.61, 42.39], [-12.98, 0.16, 42.98], [-9.32, 1.43, 41.06], [-11.14, 2.86, 40.95], [-11.15, 4.24, 39.06], [-9.32, 0.09, 39.11], [-12.97, 1.44, 37.21], [-11.15, 2.86, 37.21], [-11.15, 4.23, 35.32], [-12.97, 0.08, 35.32], [-9.32, 1.44, 33.43], [-11.15, 2.86, 33.43], [-11.15, 4.23, 31.55], [-9.32, 0.08, 31.55], [-9.36, 1.44, 29.64], [-11.17, 2.86, 29.66], [-11.1, 4.17, 27.72], [-9.33, 0.14, 27.7], [-9.01, 1.56, 25.83], [-10.99, 2.76, 25.91], [-14.8, 4.61, 42.39], [-16.63, 0.16, 42.98], [-12.97, 1.43, 41.06], [-14.8, 2.86, 40.95], [-14.8, 4.24, 39.06], [-12.97, 0.09, 39.11], [-16.63, 1.44, 37.21], [-14.8, 2.86, 37.21], [-14.8, 4.23, 35.32], [-16.63, 0.08, 35.32], [-12.97, 1.44, 33.43], [-14.8, 2.86, 33.43], [-14.8, 4.23, 31.55], [-12.97, 0.08, 31.55], [-12.98, 1.37, 29.58], [-14.8, 2.82, 29.66], [-14.8, 4.11, 27.72], [-12.96, 5.56, 27.67], [-12.86, 1.45, 25.83], [-14.81, 2.67, 25.9], [-0.18, 4.61, 42.39], [-2.01, 0.16, 42.98], [-16.63, 1.43, 41.06], [-0.18, 2.86, 40.95], [-0.18, 4.24, 39.06], [-16.63, 0.09, 39.11], [-2.01, 1.44, 37.21], [-0.18, 2.86, 37.21], [-0.18, 4.23, 35.32], [-2.01, 0.08, 35.32], [-16.63, 1.44, 33.43], [-0.18, 2.86, 33.43], [-0.18, 4.23, 31.55], [-16.63, 0.08, 31.55], [-16.62, 1.37, 29.59], [-0.15, 2.85, 29.67], [-0.22, 4.15, 27.75], [-16.64, 5.55, 27.68], [-16.76, 1.44, 25.85], [-0.34, 2.75, 25.93], [-3.84, 4.61, 42.39], [-5.66, 0.16, 42.98], [-2.01, 1.43, 41.06], [-3.83, 2.86, 40.95], [-3.83, 4.24, 39.06], [-2.01, 0.09, 39.11], [-5.66, 1.44, 37.21], [-3.83, 2.86, 37.21], [-3.83, 4.23, 35.32], [-5.66, 0.08, 35.32], [-2.01, 1.44, 33.43], [-3.83, 2.86, 33.43], [-3.83, 4.23, 31.55], [-2.01, 0.08, 31.55], [-1.96, 1.45, 29.66], [-3.81, 2.86, 29.71], [-3.79, 4.34, 27.94], [-1.99, 0.12, 27.75], [-2.31, 1.52, 25.92], [-3.89, 3.15, 26.01]], "largest_force_eV_per_A": 0.045}, "run_times": ["structure search with the learned potential PET-MAD and D3 (220 atoms): 377 s on 16 vCPUs (Intel Xeon).", "r²SCAN+rVV10 potentials and edges of a bulk crystal in our DFT code, 2 runs (2 to 20 atoms): 4 to 14 s each on 16 vCPUs (AMD EPYC).", "HSE06 band edges of a bulk crystal in our DFT code, 2 runs (2 to 20 atoms): 9 to 12 s each on 16 vCPUs (AMD EPYC, Intel Xeon).", "r²SCAN+rVV10 relaxation of a slab in our DFT code, 3 runs (100 to 220 atoms): 120 to 678 s each on 16 vCPUs (AMD EPYC).", "r²SCAN+rVV10 single point of a slab in our DFT code, 3 runs (100 to 220 atoms): 76 to 480 s each on 16 vCPUs (AMD EPYC, Intel Xeon)."]}